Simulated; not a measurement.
{"material": "Fd-3m Ge(110) on F-43m CdS(110)", "family": "junctions of semiconductors and insulators", "design": {"substrate": "CdS F-43m", "film": "Ge", "fit": 1}, "method": "One abrupt interface between two stoichiometric slabs in vacuum, at 0 K, with the film strained to the substrate. Indices are on the axes of each space group's standard setting. Each crystal was relaxed beforehand in r²SCAN+rVV10 in VASP. The learned potential PET-MAD ranked its faces and endings, and with D3 chose the arrangement, and but for magnetic metals and some other magnets set the film's thinning and inner displacements and each slab's far face, which DFT holds as they are. r²SCAN+rVV10 in our DFT code (PAW, 480 eV, dipole correction) relaxed up to 6 Å on each side of the interface, and the same atoms of each slab alone, for up to three pairs of endings. The values are those of the pair with the highest work of separation less the cost of its two cuts, which is the potential's less what the bare slabs gain in DFT. Band edges are those of the unstrained bulk crystals in HSE06, plus any spin–orbit shift from r²SCAN in VASP, lined up by the atoms' potentials in each slab's middle, and followed to the interface along any field there.", "check_against_measurements": {"summary": "The valence offsets were compared with published measurements on 103 pairs, whatever face was measured, and the conduction offsets on 40, many of them derived from measured gaps. They were 0.91 and 0.93 eV off (root mean square). Half of the valence offsets were within 0.38 eV, but 19 missed by over 1 eV, and the worst by 3.9 eV. Sorted afterwards, those with a face that is said to be made neutral by a partly filled plane, or with a warning of a field, did no better than predicting no change, and those with a gap of over 6 eV were about 1.2 eV off. The work and the dipole are unchecked. About a fifth of the library was added after this comparison: most of its magnets, ordered alloys and semimetals, every crystal of over 24 atoms, and those with Pr, Nd or a noble gas.", "properties": {"valence offset": {"bar": "missed, with a mean error in a change of 0.92 eV, against a bar of 0.35 and 1.76 for predicting no change", "least_change_taken_as_resolved": "0.95 eV"}, "conduction offset": {"bar": "missed, with a mean error in a change of 0.70 eV, against a bar of 0.35 and 1.42 for predicting no change", "least_change_taken_as_resolved": "0.95 eV"}}}, "known_limit": "Our DFT code often warns that a k-mesh, which is shifted off Γ, lacks the crystal's symmetry. For 107 bulk crystals with that warning, the HSE06 gaps were within 0.1 eV of VASP's. Its effect on the slabs is untested.", "warnings": ["Nothing tests how far the two crystals would react in time, or whether this interface could be grown. Other faces, endings or oxygen contents can give very different values."], "substrate": {"formula": "CdS", "space_group": "F-43m", "lattice_lengths_A": [5.862, 5.862, 5.862], "face": "(110)", "cells_in_the_ending": 1, "outer_planes_before_relaxing": "CdS, CdS at 2.1 Å", "on_the_relaxed_bare_face": "each element's outermost atom lies at a depth of 0.0 Å for S and 0.7 Å for Cd", "hse06_gap_eV": 2.11, "r2scan_rvv10_gap_without_spin_orbit_coupling_eV": 1.5, "spin_orbit_coupling_included": true, "bare_ionisation_energy_eV": 6.7, "bare_electron_affinity_eV": 4.59}, "film": {"formula": "Ge", "space_group": "Fd-3m", "lattice_lengths_A": [5.658, 5.658, 5.658], "face": "(110)", "cells_in_the_ending": 1, "outer_planes_before_relaxing": "Ge₂, Ge₂ at 2.0 Å", "note": "The lattice lengths are the unstrained crystal's, and the bare levels the strained film's.", "hse06_gap_eV": 0.67, "r2scan_rvv10_gap_without_spin_orbit_coupling_eV": 0.44, "spin_orbit_coupling_included": true, "bare_ionisation_energy_eV": 4.85, "bare_electron_affinity_eV": 4.18}, "fit": "1 cell of Ge(110) on 1 of CdS(110), with [1-10] along [1-10], in 24.3 Å² and 46 atoms; the film is strained by +3.6% and +3.6% in the plane and −1.7% along its normal", "values": {"valence_offset_eV": 1.82, "conduction_offset_eV": 0.38, "work_of_separation_J_per_m2": 1.48, "shortest_distance_across_A": 2.35, "interface_dipole_eV": -0.03, "alignment": "staggered (type II), with the lower conduction edge in CdS and the higher valence edge in Ge"}, "standard_errors": {}, "definitions": {"valence_offset_eV": "The film's valence edge less the substrate's.", "conduction_offset_eV": "The film's conduction edge less the substrate's.", "work_of_separation_J_per_m2": "The energy to part the interface into two relaxed slabs, with the film still strained.", "shortest_distance_across_A": "The shortest distance between an atom of the substrate and one of the film.", "interface_dipole_eV": "How far joining raises the film's levels against the substrate's, from where a common vacuum level puts them."}, "search": ["the learned potential PET-MAD, with D3's dispersion, relaxed 32 placings, and has a work of separation of 1.55 J/m² for this one", "CdS ends, before relaxing and in one cell of its face, in CdS, CdS at 2.1 Å", "Ge ends, before relaxing and in one cell of its face, in Ge₂, Ge₂ at 2.0 Å", "the far face of Ge, away from the interface, is capped with hydrogen, which the count of atoms includes"], "other_endings": [], "bonding": "shortest distance across 2.35 Å (Ge–S, the film's atom first); contacts within 1.17 times their covalent radii and 0.7 Å of both atoms' shortest: Ge–S 4.1 per nm² at 2.35 Å, Ge–Cd 4.1 per nm² at 2.58 Å", "structure": {"cell_A": [[4.145, 0.0, 0.0], [0.0, 5.862, 0.0], [0.0, 0.0, 57.6]], "symbols": "Cd S Cd S Cd S Cd S Cd S Cd S Cd S Cd S Cd S Cd S Cd S Ge Ge Ge Ge Ge Ge Ge Ge Ge Ge Ge Ge Ge Ge Ge Ge Ge Ge Ge Ge Ge Ge H H", "substrate_atoms": 22, "positions_from_the_learned_potential_A": [[0.01, 0.44, 7.57], [2.08, 1.59, 6.92], [2.08, 2.96, 9.02], [0.01, 4.42, 9.18], [0.0, 0.05, 11.25], [2.08, 1.51, 11.16], [2.07, 2.93, 13.26], [0.0, 4.4, 13.26], [0.0, 0.0, 15.33], [2.07, 1.47, 15.33], [2.07, 2.93, 17.41], [0.0, 4.4, 17.41], [0.0, 0.0, 19.48], [2.07, 1.47, 19.48], [2.07, 2.93, 21.55], [0.0, 4.4, 21.55], [4.14, 0.03, 23.57], [2.07, 1.48, 23.65], [2.06, 2.97, 25.68], [4.14, 4.41, 25.64], [4.13, 5.69, 27.84], [2.06, 1.42, 27.79], [2.05, 2.47, 49.38], [4.13, 3.82, 49.38], [4.13, 5.37, 47.48], [2.06, 0.92, 47.48], [2.05, 2.43, 45.51], [4.13, 3.86, 45.52], [4.12, 5.36, 43.55], [2.05, 0.93, 43.55], [2.05, 2.43, 41.58], [4.12, 3.86, 41.58], [4.12, 5.36, 39.61], [2.05, 0.93, 39.61], [2.05, 2.43, 37.65], [4.12, 3.86, 37.65], [4.12, 5.36, 35.68], [2.05, 0.93, 35.68], [2.06, 2.42, 33.69], [4.13, 3.85, 33.73], [4.13, 5.34, 31.76], [2.06, 0.91, 31.72], [2.06, 2.56, 29.84], [4.13, 3.95, 29.75], [2.06, 1.63, 50.68], [4.12, 4.66, 50.68]], "relaxed_positions_A": [[0.01, 0.44, 7.57], [2.08, 1.59, 6.92], [2.08, 2.96, 9.02], [0.01, 4.42, 9.18], [0.0, 0.05, 11.25], [2.08, 1.51, 11.16], [2.07, 2.93, 13.26], [0.0, 4.4, 13.26], [0.0, 0.0, 15.33], [2.07, 1.47, 15.33], [2.07, 2.93, 17.41], [0.0, 4.4, 17.41], [0.0, 0.0, 19.48], [2.07, 1.47, 19.48], [2.07, 2.93, 21.55], [0.0, 4.4, 21.55], [4.14, 0.03, 23.59], [2.07, 1.49, 23.64], [2.06, 2.96, 25.72], [4.14, 4.41, 25.63], [4.13, 5.68, 27.84], [2.06, 1.41, 27.79], [2.06, 2.48, 49.39], [4.13, 3.83, 49.39], [4.13, 5.37, 47.49], [2.06, 0.93, 47.49], [2.06, 2.43, 45.52], [4.13, 3.87, 45.52], [4.13, 5.37, 43.55], [2.06, 0.93, 43.55], [2.06, 2.44, 41.59], [4.13, 3.86, 41.59], [4.13, 5.37, 39.62], [2.06, 0.93, 39.62], [2.06, 2.44, 37.66], [4.13, 3.86, 37.66], [4.13, 5.37, 35.69], [2.06, 0.93, 35.69], [2.06, 2.43, 33.7], [4.13, 3.87, 33.73], [4.13, 5.34, 31.76], [2.06, 0.91, 31.72], [2.06, 2.55, 29.85], [4.13, 3.95, 29.75], [2.07, 1.64, 50.69], [4.13, 4.66, 50.69]], "largest_force_eV_per_A": 0.025}, "run_times": ["structure search with the learned potential PET-MAD and D3 (46 atoms): 82 s on 16 vCPUs (AMD EPYC).", "r²SCAN+rVV10 potentials and edges of a bulk crystal in our DFT code, 2 runs (2 atoms): 3 to 13 s each on 16 vCPUs (AMD EPYC, Intel Xeon).", "HSE06 band edges of a bulk crystal in our DFT code, 2 runs (2 atoms): 4 to 7 s each on 16 vCPUs (AMD EPYC, Intel Xeon).", "r²SCAN+rVV10 relaxation of a slab in our DFT code, 3 runs (22 to 46 atoms): 25 to 99 s each on 16 vCPUs (Intel Xeon).", "r²SCAN+rVV10 single point of a slab in our DFT code, 3 runs (22 to 46 atoms): 13 to 49 s each on 16 vCPUs (AMD EPYC, Intel Xeon)."]}